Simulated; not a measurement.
{"material": "P6₃/mmc Ho(10-10) on C2/c GdNbO₄(010)", "family": "metals on semiconductors and insulators", "design": {"substrate": "GdNbO4", "film": "Ho", "fit": 1}, "method": "One abrupt interface between two stoichiometric slabs in vacuum, at 0 K, with the film strained to the substrate. Each crystal was relaxed beforehand in r²SCAN+rVV10 in VASP. The learned potential PET-MAD ranked its faces and endings, and with D3 chose the arrangement, and but for a ferromagnet set the film's thinning and inner displacements and each slab's far face, which DFT holds as they are. r²SCAN+rVV10 in our DFT code (PAW, 480 eV, dipole correction) relaxed up to 6 Å on each side of the interface, and the same atoms of each slab alone, for up to three pairs of endings. The values are those of the pair with the highest work of separation less what its two cuts cost in the potential. Band edges are those of the unstrained bulk crystals in HSE06, plus any spin–orbit shift from r²SCAN in VASP, lined up by the atoms' potentials in each slab's middle, and followed to the interface along any field there.", "check_against_measurements": {"summary": "The barriers were compared with published measurements on 249 pairs, whatever face was measured and with a pair's two barriers related by its measured gap, and were 0.45 eV off for electrons and 0.53 for holes (root mean square), with the largest misses on wide gaps. Their differences between two substrates under one metal beat predicting none, though for electrons only narrowly without the gaps of over 5 eV, but those between two metals on one substrate didn't: they were 0.44 eV off against 0.38, though 70% of those measured at 0.2 eV or more had the right sign. The works were compared with those of 62 pairs, mostly from liquid drops on ceramics or glass and then raised by 28% (the median by which the solid metals' calculated surface energies exceed their liquids' measured surface tensions), and were 0.76 J/m² too high on average, most of all on nitrides, SiC and diamond, and their differences were worse than predicting none (1.04 against 0.54 J/m²). The dipole is unchecked. Where two metals' barriers were calculated to differ by 0.65 eV or more, the measured difference was typically a third of that, so a ranking of metals is the calculation's, and may not hold in real contacts. The 25 electron barriers that were calculated at 0.6 eV or less, with 1.5 eV or more for holes, were 0.5 eV too low on average. About a fifth of the library was added after this comparison: most of its magnets, ordered alloys and semimetals, every crystal of over 24 atoms, and those with Pr, Nd or a noble gas. Eleven electron barriers with those metals, seven of them Cr's, were then 0.77 eV off, or 0.43 without Cr on BN, which was 2.2 eV too low. Three more were stopped unfinished.", "properties": {"electron barrier": {"bar": "missed, with an error in a change of substrate of 0.63 eV, against a bar of 0.40 and 1.31 for predicting no change", "least_change_taken_as_resolved": "0.65 eV"}, "hole barrier": {"bar": "missed, with an error in a change of substrate of 0.80 eV, against a bar of 0.40 and 1.71 for predicting no change", "least_change_taken_as_resolved": "0.8 eV"}}, "failed": {"a barrier's change between two metals on one substrate": "an error of 0.44 eV, against a bar of 0.40 and 0.38 for predicting no change", "work of separation": "an error in a change of 1.04 J/m², against a bar of 0.45 and 0.54 for predicting no change"}}, "known_limit": "Against measurements of liquid metals on crystals with a gap, this method's works of separation did worse than predicting no change. They are those of ideal, clean faces, and can be many times the measured ones, above all on diamond, SiC and nitrides. Where our DFT code holds a lanthanide's 4f shell in the core, it uses pslibrary's PAW files with an added f projector. That projector was set by agreement with VASP, so a repeat in VASP isn't wholly independent.", "warnings": ["Nothing tests whether the two crystals would react, or whether this interface could be grown. Other faces, endings or oxygen contents can give very different values."], "caution": "Some of these results are doubtful; see the notes after them.", "substrate": {"formula": "GdNbO4", "space_group": "C2/c", "lattice_lengths_A": [7.089, 11.015, 5.095], "face": "(010)", "cells_in_the_ending": 1, "outer_planes_before_relaxing": "O₂, GdNb at 1.0 Å, O₂ at 2.0 Å, O₂ at 2.7 Å", "hse06_gap_eV": 5.19, "spin_orbit_coupling_included": true, "bare_ionisation_energy_eV": 8.29, "bare_electron_affinity_eV": 3.1}, "film": {"formula": "Ho", "space_group": "P6_3/mmc", "lattice_lengths_A": [3.595, 3.595, 5.544], "face": "(10-10)", "cells_in_the_ending": 1, "outer_planes_before_relaxing": "Ho, Ho at 1.0 Å", "bare_work_function_eV": 3.5}, "fit": "4 cells of Ho(10-10) on 3 of GdNbO₄(010), with [1-210] along [100], in 81.2 Å² and 176 atoms; the film is strained by +4.2% and −2.3% in the plane and −0.6% along its normal", "values": {"electron_barrier_eV": 0.55, "hole_barrier_eV": 4.64, "work_of_separation_J_per_m2": 1.64, "shortest_distance_across_A": 2.11, "interface_dipole_eV": -0.16}, "standard_errors": {}, "definitions": {"electron_barrier_eV": "The substrate's conduction edge less the Fermi level.", "hole_barrier_eV": "The Fermi level less the substrate's valence edge.", "work_of_separation_J_per_m2": "The energy to part the interface into two relaxed slabs, with the film still strained.", "shortest_distance_across_A": "The shortest distance between an atom of the substrate and one of the film.", "interface_dipole_eV": "How far joining raises the film's levels against the substrate's, from where a common vacuum level puts them."}, "search": ["the learned potential PET-MAD, with D3's dispersion, relaxed 32 placings, and has a work of separation of 1.61 J/m² for this one", "GdNbO₄ ends, before relaxing and in one cell of its face, in O₂, GdNb at 1.0 Å, O₂ at 2.0 Å, O₂ at 2.7 Å", "Ho ends, before relaxing and in one cell of its face, in Ho, Ho at 1.0 Å", "the potential has no spin, and was given Y in place of Gd and Y in place of Ho"], "other_endings": [], "bonding": "shortest distance across 2.11 Å (Ho–O, the film's atom first); contacts within 1.17 times their covalent radii and 0.7 Å of both atoms' shortest: Ho–O 12.3 per nm² at 2.11–2.53 Å, Ho–Nb 1.2 per nm² at 3.07 Å, Ho–Gd 2.5 per nm² at 3.49–3.75 Å", "structure": {"cell_A": [[-4.697, 5.31, 0.0], [-10.588, -5.31, 0.0], [0.0, 0.0, 48.0]], "symbols": "O O Gd Nb O O O O Nb Gd O O O O Gd Nb O O O O Nb Gd O O O O Gd Nb O O O O Nb Gd O O O O Gd Nb O O O O Nb Gd O O O O Gd Nb O O O O Nb Gd O O O O Gd Nb O O O O Nb Gd O O O O Gd Nb O O O O Nb Gd O O O O Gd Nb O O O O Nb Gd O O O O Gd Nb O O O O Nb Gd O O O O Gd Nb O O O O Nb Gd O O O O Gd Nb O O O O Nb Gd O O O O Gd Nb O O O O Nb Gd O O Ho Ho Ho Ho Ho Ho Ho Ho Ho Ho Ho Ho Ho Ho Ho Ho Ho Ho Ho Ho Ho Ho Ho Ho Ho Ho Ho Ho Ho Ho Ho Ho", "substrate_atoms": 144, "positions_from_the_learned_potential_A": [[-4.95, 4.22, 7.45], [-7.39, 1.1, 7.45], [-8.72, 2.66, 8.43], [-6.37, 0.0, 8.49], [-7.19, 4.04, 9.31], [-5.14, 1.27, 9.31], [-7.75, 1.32, 10.12], [-4.99, -1.32, 10.13], [-8.92, 0.0, 10.9], [-6.17, 2.66, 11.14], [-10.13, 0.85, 12.01], [-2.6, -0.85, 12.01], [-7.52, 1.81, 12.89], [-5.21, -1.81, 12.89], [-1.27, -0.0, 13.78], [-8.72, 2.66, 14.03], [-9.87, 1.36, 14.85], [-2.87, -1.36, 14.85], [-5.02, 3.95, 15.56], [-7.32, 1.36, 15.56], [-6.17, 2.66, 16.38], [-8.92, 0.0, 16.62], [-7.36, 3.5, 17.52], [-4.98, 1.81, 17.52], [-4.78, 4.47, 18.4], [-7.56, 0.84, 18.4], [-8.72, 2.66, 19.29], [-6.37, 0.0, 19.54], [-7.12, 4.01, 20.36], [-5.22, 1.3, 20.36], [-7.77, 1.3, 21.06], [-4.97, -1.3, 21.06], [-8.92, 0.0, 21.88], [-6.17, 2.66, 22.13], [-10.11, 0.84, 23.03], [-2.63, -0.84, 23.03], [-7.49, 1.83, 23.91], [-5.21, -1.79, 23.87], [-1.27, 0.0, 24.73], [-8.71, 2.69, 24.98], [-9.95, 1.41, 25.75], [-2.78, -1.38, 25.89], [-4.9, 3.98, 26.62], [-7.41, 1.37, 26.57], [-6.2, 2.68, 27.29], [-8.93, 0.0, 27.4], [-7.1, 3.78, 28.64], [-5.21, 1.69, 28.65], [-10.44, -1.09, 7.45], [-2.29, 1.1, 7.45], [-3.62, 2.66, 8.43], [-1.27, 0.0, 8.49], [-12.69, -1.27, 9.31], [-10.63, -4.04, 9.31], [-2.65, 1.32, 10.12], [-4.59, 3.99, 10.13], [-3.82, 0.0, 10.9], [-11.66, -2.65, 11.14], [-5.04, 0.85, 12.01], [-12.79, -0.85, 12.01], [-2.43, 1.81, 12.89], [-4.82, 3.5, 12.89], [-11.46, -0.0, 13.78], [-3.62, 2.66, 14.03], [-4.77, 1.36, 14.85], [-13.06, -1.36, 14.85], [-10.51, -1.36, 15.56], [-2.23, 1.36, 15.56], [-11.66, -2.66, 16.38], [-3.82, 0.0, 16.62], [-12.86, -1.81, 17.52], [-10.47, -3.5, 17.52], [-10.27, -0.84, 18.4], [-2.47, 0.84, 18.4], [-3.62, 2.66, 19.29], [-1.27, 0.0, 19.54], [-12.61, -1.3, 20.36], [-10.71, -4.01, 20.36], [-2.67, 1.3, 21.06], [-4.57, 4.01, 21.06], [-3.82, 0.0, 21.88], [-11.66, -2.66, 22.13], [-5.01, 0.84, 23.03], [-12.82, -0.84, 23.03], [-2.42, 1.82, 23.95], [-4.83, 3.5, 23.95], [-11.47, -0.01, 24.69], [-3.62, 2.66, 25.06], [-4.88, 1.41, 25.91], [-12.96, -1.4, 25.9], [-10.42, -1.37, 26.56], [-2.34, 1.32, 26.6], [-11.63, -2.69, 27.27], [-3.87, 0.0, 27.49], [-12.67, -1.73, 28.63], [-10.73, -3.77, 28.66], [-5.34, -1.09, 7.45], [-12.48, 1.1, 7.45], [-9.11, -2.65, 8.43], [-11.46, 0.0, 8.49], [-7.59, -1.27, 9.31], [-10.24, 1.27, 9.31], [-8.14, -3.99, 10.12], [-10.08, -1.32, 10.13], [-14.01, 0.0, 10.9], [-6.57, -2.65, 11.14], [-10.53, -4.46, 12.01], [-7.7, -0.85, 12.01], [-7.92, -3.5, 12.89], [-10.31, -1.81, 12.89], [-6.37, -0.0, 13.78], [-9.12, -2.66, 14.03], [-10.27, -3.95, 14.85], [-7.96, -1.36, 14.85], [-5.42, -1.36, 15.56], [-12.42, 1.36, 15.56], [-6.57, -2.66, 16.38], [-14.01, 0.0, 16.62], [-7.76, -1.81, 17.52], [-10.07, 1.81, 17.52], [-5.18, -0.84, 18.4], [-12.66, 0.84, 18.4], [-9.12, -2.66, 19.29], [-11.46, 0.0, 19.54], [-7.52, -1.3, 20.36], [-10.31, 1.3, 20.36], [-8.16, -4.01, 21.06], [-10.07, -1.3, 21.06], [-14.01, 0.0, 21.88], [-6.57, -2.66, 22.13], [-10.51, -4.47, 23.03], [-7.72, -0.84, 23.03], [-7.92, -3.52, 23.89], [-10.34, -1.83, 23.9], [-6.36, 0.01, 24.69], [-9.12, -2.68, 24.99], [-10.34, -3.94, 25.9], [-7.89, -1.4, 25.76], [-5.33, -1.32, 26.48], [-12.49, 1.33, 26.54], [-6.56, -2.64, 27.16], [-13.95, -0.01, 27.5], [-7.55, -1.54, 28.34], [-10.14, 1.69, 28.33], [-9.77, -3.27, 40.55], [-2.42, 1.38, 39.45], [-13.3, 0.72, 37.48], [-1.25, 0.05, 36.38], [-9.79, -3.29, 34.25], [-2.32, 1.44, 33.03], [-13.42, 0.69, 31.35], [-1.28, 0.01, 29.91], [-12.12, -0.61, 40.55], [-4.77, 4.03, 39.45], [-10.95, -1.94, 37.48], [-3.59, 2.7, 36.38], [-12.16, -0.63, 34.23], [-4.86, 3.94, 33.05], [-11.06, -1.96, 30.6], [-3.65, 2.65, 29.97], [-8.0, 3.37, 40.55], [-6.54, -2.6, 39.45], [-6.83, 2.04, 37.48], [-10.06, 1.38, 36.38], [-7.98, 3.37, 34.26], [-6.53, -2.6, 33.37], [-6.83, 2.0, 30.75], [-10.12, 1.33, 30.44], [-5.65, 0.71, 40.55], [-8.89, 0.05, 39.45], [-4.48, -0.61, 37.48], [-7.71, -1.28, 36.38], [-5.62, 0.73, 34.24], [-8.89, 0.05, 33.27], [-4.43, -0.62, 31.37], [-7.75, -1.3, 30.46]], "relaxed_positions_A": [[-4.95, 4.22, 7.45], [-7.39, 1.1, 7.45], [-8.72, 2.66, 8.43], [-6.37, 0.0, 8.49], [-7.19, 4.04, 9.31], [-5.14, 1.27, 9.31], [-7.75, 1.32, 10.12], [-4.99, -1.32, 10.13], [-8.92, 0.0, 10.9], [-6.17, 2.66, 11.14], [-10.13, 0.85, 12.01], [-2.6, -0.85, 12.01], [-7.52, 1.81, 12.89], [-5.21, -1.81, 12.89], [-1.27, 0.0, 13.78], [-8.72, 2.66, 14.03], [-9.87, 1.36, 14.85], [-2.87, -1.36, 14.85], [-5.02, 3.95, 15.56], [-7.32, 1.36, 15.56], [-6.17, 2.66, 16.38], [-8.92, 0.0, 16.62], [-7.36, 3.5, 17.52], [-4.98, 1.81, 17.52], [-4.78, 4.47, 18.4], [-7.56, 0.84, 18.4], [-8.72, 2.66, 19.29], [-6.37, 0.0, 19.54], [-7.12, 4.01, 20.36], [-5.22, 1.3, 20.36], [-7.77, 1.3, 21.06], [-4.97, -1.3, 21.06], [-8.92, 0.0, 21.88], [-6.17, 2.66, 22.13], [-10.11, 0.84, 23.03], [-2.63, -0.84, 23.03], [-7.51, 1.84, 23.89], [-5.19, -1.79, 23.82], [-1.27, 0.01, 24.87], [-8.74, 2.69, 25.02], [-9.93, 1.39, 25.76], [-2.78, -1.39, 25.91], [-4.91, 3.98, 26.74], [-7.42, 1.38, 26.52], [-6.23, 2.66, 27.29], [-8.93, -0.02, 27.43], [-7.12, 3.7, 28.74], [-5.28, 1.68, 28.74], [-10.44, -1.09, 7.45], [-2.29, 1.1, 7.45], [-3.62, 2.66, 8.43], [-1.27, 0.0, 8.49], [-12.69, -1.27, 9.31], [-10.63, -4.04, 9.31], [-2.65, 1.32, 10.12], [-4.59, 3.99, 10.13], [-3.82, 0.0, 10.9], [-11.66, -2.65, 11.14], [-5.04, 0.85, 12.01], [-12.79, -0.85, 12.01], [-2.43, 1.81, 12.89], [-4.82, 3.5, 12.89], [-11.46, 0.0, 13.78], [-3.62, 2.66, 14.03], [-4.77, 1.36, 14.85], [-13.06, -1.36, 14.85], [-10.51, -1.36, 15.56], [-2.23, 1.36, 15.56], [-11.66, -2.66, 16.38], [-3.82, 0.0, 16.62], [-12.86, -1.81, 17.52], [-10.47, -3.5, 17.52], [-10.27, -0.84, 18.4], [-2.47, 0.84, 18.4], [-3.62, 2.66, 19.29], [-1.27, 0.0, 19.54], [-12.61, -1.3, 20.36], [-10.71, -4.01, 20.36], [-2.67, 1.3, 21.06], [-4.57, 4.01, 21.06], [-3.82, 0.0, 21.88], [-11.66, -2.66, 22.13], [-5.01, 0.84, 23.03], [-12.82, -0.84, 23.03], [-2.41, 1.82, 24.0], [-4.79, 3.5, 24.01], [-11.47, -0.01, 24.75], [-3.6, 2.66, 25.16], [-4.87, 1.41, 25.94], [-12.98, -1.37, 25.97], [-10.42, -1.34, 26.44], [-2.36, 1.33, 26.74], [-11.57, -2.59, 27.33], [-3.94, -0.05, 27.56], [-12.83, -1.78, 28.72], [-10.89, -3.95, 28.75], [-5.34, -1.09, 7.45], [-12.48, 1.1, 7.45], [-9.11, -2.65, 8.43], [-11.46, 0.0, 8.49], [-7.59, -1.27, 9.31], [-10.24, 1.27, 9.31], [-8.14, -3.99, 10.12], [-10.08, -1.32, 10.13], [-14.01, 0.0, 10.9], [-6.57, -2.65, 11.14], [-10.53, -4.46, 12.01], [-7.7, -0.85, 12.01], [-7.92, -3.5, 12.89], [-10.31, -1.81, 12.89], [-6.37, 0.0, 13.78], [-9.12, -2.66, 14.03], [-10.27, -3.95, 14.85], [-7.96, -1.36, 14.85], [-5.42, -1.36, 15.56], [-12.42, 1.36, 15.56], [-6.57, -2.66, 16.38], [-14.01, 0.0, 16.62], [-7.76, -1.81, 17.52], [-10.07, 1.81, 17.52], [-5.18, -0.84, 18.4], [-12.66, 0.84, 18.4], [-9.12, -2.66, 19.29], [-11.46, 0.0, 19.54], [-7.52, -1.3, 20.36], [-10.31, 1.3, 20.36], [-8.16, -4.01, 21.06], [-10.07, -1.3, 21.06], [-14.01, 0.0, 21.88], [-6.57, -2.66, 22.13], [-10.51, -4.47, 23.03], [-7.72, -0.84, 23.03], [-7.95, -3.52, 23.86], [-10.3, -1.82, 23.85], [-6.36, 0.0, 24.76], [-9.13, -2.67, 25.0], [-10.3, -3.91, 25.93], [-7.89, -1.43, 25.8], [-5.29, -1.37, 26.42], [-12.44, 1.34, 26.52], [-6.57, -2.65, 27.31], [-13.9, 0.09, 27.64], [-7.11, -1.07, 28.32], [-9.83, 1.89, 28.33], [-9.75, -3.25, 40.2], [-2.39, 1.39, 39.1], [-13.27, 0.73, 37.13], [-1.22, 0.06, 36.03], [-9.74, -3.25, 33.86], [-2.37, 1.4, 32.92], [-13.43, 0.58, 31.06], [-1.38, -0.07, 29.95], [-12.09, -0.6, 40.2], [-4.74, 4.05, 39.1], [-10.92, -1.92, 37.13], [-3.57, 2.72, 36.03], [-12.07, -0.62, 33.83], [-4.86, 3.95, 32.94], [-11.08, -2.13, 30.32], [-3.71, 2.58, 30.0], [-7.98, 3.39, 40.2], [-6.51, -2.59, 39.1], [-6.8, 2.06, 37.13], [-10.04, 1.39, 36.03], [-7.98, 3.41, 33.96], [-6.5, -2.6, 33.16], [-6.9, 2.01, 30.61], [-10.28, 1.29, 30.3], [-5.63, 0.73, 40.2], [-8.86, 0.07, 39.1], [-4.45, -0.59, 37.13], [-7.69, -1.26, 36.03], [-5.6, 0.74, 33.94], [-8.76, 0.15, 33.05], [-4.55, -0.67, 31.21], [-7.79, -1.47, 30.28]], "largest_force_eV_per_A": 0.104}, "notes_on_the_results": {"warnings": ["Relaxation hadn't settled in the joined cell (0.10 eV/Å).", "The 4f electrons of Gd and Ho are held in the core, as for a trivalent atom."]}, "run_times": ["structure search with the learned potential PET-MAD and D3 (176 atoms): 454 s on 16 vCPUs (AMD EPYC).", "r²SCAN+rVV10 potentials and edges of a bulk crystal in our DFT code (12 atoms): 18 s on 16 vCPUs (AMD EPYC).", "HSE06 band edges of a bulk crystal in our DFT code (12 atoms): 48 s on 16 vCPUs (AMD EPYC).", "r²SCAN+rVV10 relaxation of a slab in our DFT code, 4 runs (144 to 176 atoms): 392 to 6,101 s each on 16 vCPUs (AMD EPYC).", "r²SCAN+rVV10 single point of a slab in our DFT code (176 atoms): 1,798 s on 60 vCPUs (AMD EPYC).", "r²SCAN+rVV10 single point of a slab in our DFT code (144 atoms): 860 s on 16 vCPUs (AMD EPYC).", "r²SCAN+rVV10 relaxation of a slab in our DFT code (32 atoms): 36 s on 16 vCPUs (AMD EPYC).", "r²SCAN+rVV10 single point of a slab in our DFT code (32 atoms): 38 s on 16 vCPUs (AMD EPYC)."]}